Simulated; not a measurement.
{"series": "Core-level shifts of the host's atoms around native defects in bixbyite Sc₂O₃", "what_changes": "the defect, its site and its charge", "about": "These values are gathered from the members' own records, and the series may have further members that aren't given here. A pair of members is compared in the methods that have both. The methods disagree on it if two put it in opposite orders, each by more than any stated margin, and it's otherwise too close to tell if one is within that margin. Signs are counted likewise. A percentage is null where the mean size is within the margin. Agreement between methods doesn't show that they're right.", "quantities": [{"quantity": "the Sc 2p shift of the defect's own Sc, or else of the one whose bonds it changes most, or if our count of bonds finds none, of the one within 5.5 Å that has the largest initial-state shift, against its own site in the perfect crystal (or, if it's on none, the mean of the sites), in eV", "methods_and_checks": ["Each is a ΔSCF shift in VASP, with a whole core hole, on r²SCAN's structure in a cell of 160 sites, and is positive for a higher binding energy. A small v is a vacancy. This method missed its lab check: r²SCAN's shifts of hosts' atoms were a mean 56% off those measured for the same bonds at surfaces, at interfaces and in films, mostly too large at charged defects and too small at neutral ones, and its shifts of guests were 89% off. That of Si–H in silicon had the wrong sign, and no metal's line was checked."], "members": [{"member": "v_O(+2)", "note": "The Sc is on or near a site of its own, 2.3 Å from the nearest part of the defect, and has 5 O at 1.96 to 2.09 Å.", "r²SCAN": 0.41, "HSE06": 0.45, "PBEsol": 0.39}, {"member": "v_O(0)", "note": "The Sc is on or near a site of its own, 2.2 Å from the nearest part of the defect, and has 5 O at 2.07 to 2.15 Å.", "r²SCAN": -1.31, "HSE06": -1.55, "PBEsol": -1.15}, {"member": "v_O–v_O(0)", "note": "The Sc is on or near a site of its own, 2.1 Å from the nearest part of the defect, and has 4 O at 2.12 Å. With the hole the far atoms feel only part of the charge that they do of a hole in the perfect crystal (73% in PBEsol). So some charge may have fallen towards that hole, or another final state may lie close by, and this shift is less sure.", "r²SCAN": -1.65, "HSE06": -1.98, "PBEsol": -1.42}, {"member": "v_O–v_Sc(-1)", "note": "The Sc is on or near a site of its own, 2.3 Å from the nearest part of the defect, and has 5 O at 1.97 to 2.13 Å. The empty site of Sc is of kind 2 of 2, which has 6 O at 2.08 to 2.16 Å in the perfect crystal.", "r²SCAN": -0.39, "HSE06": -0.39, "PBEsol": -0.38}, {"member": "v_O–v_Sc(-3)", "note": "The Sc is on or near a site of its own, 2.0 Å from the nearest part of the defect, and has 5 O at 2.07 to 2.23 Å. The empty site of Sc is of kind 1 of 2, which has 6 O at 2.12 Å in the perfect crystal. With the hole the lowest empty level lies only 0.03 eV in PBEsol above the highest filled one, at this k-point. So some charge may have fallen towards that hole, or another final state may lie close by, and this shift is less sure.", "r²SCAN": -1.93, "HSE06": -2.33, "PBEsol": -1.67}, {"member": "v_Sc(-3)", "note": "The Sc is on or near a site of its own, 3.2 Å from the nearest part of the defect, and has 6 O at 1.99 to 2.23 Å. It was chosen for its initial-state shift. The empty site of Sc is of kind 1 of 2, which has 6 O at 2.12 Å in the perfect crystal.", "r²SCAN": -0.98, "HSE06": -1.04, "PBEsol": -0.94}], "agreement": {"margin": 0.1, "all methods": {"on_each_member's_sign": {"agree": 6, "disagree": 0}, "on_each_pair's_order": {"agree": 15, "disagree": 0}}, "HSE06 against r²SCAN": {"on_each_member's_sign": {"agree": 6, "disagree": 0}, "on_each_pair's_order": {"agree": 15, "disagree": 0}, "mean_difference": -0.165, "mean_absolute_difference_as_percent_of_the_mean_size": 16.0, "mean_absolute_difference_in_changes_between_members_as_percent_of_their_mean_size": 21.3}, "PBEsol against r²SCAN": {"on_each_member's_sign": {"agree": 6, "disagree": 0}, "on_each_pair's_order": {"agree": 15, "disagree": 0}, "mean_difference": 0.113, "mean_absolute_difference_as_percent_of_the_mean_size": 10.8, "mean_absolute_difference_in_changes_between_members_as_percent_of_their_mean_size": 13.8}}}, {"quantity": "the O 1s shift of any O that is bonded to H, or else of the defect's own O, or else of the one whose bonds it changes most, or if our count of bonds finds none, of the one within 5.5 Å that has the largest initial-state shift, against its own site in the perfect crystal (or, if it's on none, the mean of the sites), in eV", "methods_and_checks": ["Each is a ΔSCF shift in VASP, with a whole core hole, on r²SCAN's structure in a cell of 160 sites, and is positive for a higher binding energy. A small v is a vacancy. This method missed its lab check: r²SCAN's shifts of hosts' atoms were a mean 56% off those measured for the same bonds at surfaces, at interfaces and in films, mostly too large at charged defects and too small at neutral ones, and its shifts of guests were 89% off. That of Si–H in silicon had the wrong sign, and no metal's line was checked."], "members": [{"member": "v_O(+2)", "note": "The O is on or near a site of its own, 2.7 Å from the nearest part of the defect, and has 4 Sc at 2.00 to 2.34 Å. It was chosen for its initial-state shift.", "r²SCAN": 0.72, "HSE06": 0.74, "PBEsol": 0.66}, {"member": "v_O(0)", "note": "The O is on or near a site of its own, 2.7 Å from the nearest part of the defect, and has 4 Sc at 2.10 to 2.14 Å. It was chosen for its initial-state shift.", "r²SCAN": -0.01, "HSE06": -0.03, "PBEsol": 0.01}, {"member": "v_O–v_O(0)", "note": "The O is on or near a site of its own, 2.7 Å from the nearest part of the defect, and has 4 Sc at 2.10 to 2.15 Å. It was chosen for its initial-state shift.", "r²SCAN": -0.01, "HSE06": -0.05, "PBEsol": 0.02}, {"member": "v_O–v_Sc(-1)", "note": "The O is on or near a site of its own, 2.4 Å from the nearest part of the defect, and has 3 Sc at 1.97 to 2.04 Å. The empty site of Sc is of kind 2 of 2, which has 6 O at 2.08 to 2.16 Å in the perfect crystal.", "r²SCAN": -1.04, "HSE06": -1.13, "PBEsol": -0.98}, {"member": "v_O–v_Sc(-3)", "note": "The O is on or near a site of its own, 2.4 Å from the nearest part of the defect, and has 3 Sc at 1.97 to 2.08 Å. The empty site of Sc is of kind 1 of 2, which has 6 O at 2.12 Å in the perfect crystal.", "r²SCAN": -1.4, "HSE06": -1.5, "PBEsol": -1.34}, {"member": "v_Sc(-3)", "note": "The O is on or near a site of its own, 2.4 Å from the nearest part of the defect, and has 3 Sc at 1.97 to 2.08 Å. The empty site of Sc is of kind 1 of 2, which has 6 O at 2.12 Å in the perfect crystal.", "r²SCAN": -1.37, "HSE06": -1.47, "PBEsol": -1.31}], "agreement": {"margin": 0.1, "all methods": {"on_each_member's_sign": {"agree": 4, "disagree": 0, "too_close_to_tell": 2}, "on_each_pair's_order": {"agree": 13, "disagree": 0, "too_close_to_tell": 2}}, "HSE06 against r²SCAN": {"on_each_member's_sign": {"agree": 4, "disagree": 0, "too_close_to_tell": 2}, "on_each_pair's_order": {"agree": 13, "disagree": 0, "too_close_to_tell": 2}, "mean_difference": -0.055, "mean_absolute_difference_as_percent_of_the_mean_size": 8.1, "mean_absolute_difference_in_changes_between_members_as_percent_of_their_mean_size": 5.7}, "PBEsol against r²SCAN": {"on_each_member's_sign": {"agree": 4, "disagree": 0, "too_close_to_tell": 2}, "on_each_pair's_order": {"agree": 13, "disagree": 0, "too_close_to_tell": 2}, "mean_difference": 0.0283, "mean_absolute_difference_as_percent_of_the_mean_size": 6.4, "mean_absolute_difference_in_changes_between_members_as_percent_of_their_mean_size": 4.8}}}]}